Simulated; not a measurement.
{"formula": "TlLuBeF6", "space_group": "P2_1/m", "property": "effective masses", "method": {"name": "r²SCAN without spin–orbit coupling or phonons, as the bare bands' conductivity masses, averaged over each edge's carriers at 300 K", "program": "The DFT code and BoltzTraP2 26.3.1"}, "notes": ["A carrier's mass is the harmonic mean over directions.", "The distance to the next band is the least at one k-point, among the states within 0.1 eV of the edge.", "Spin–orbit coupling on its heavy atoms can change the masses markedly.", "r²SCAN puts lutetium's filled 4f level too high, so it may form the valence top here or mix into it, where a real crystal's doesn't.", "Coordinates of k are in the reciprocal axes of the conventional cell.", "The remaining notes are on the crystal's structure and ground state.", "Without spin–orbit coupling, the gap in r²SCAN of a halide of Tl or Pb is typically about 10% too narrow.", "With spin–orbit coupling a gap in r²SCAN is usually too narrow, so it needn't be nearer the real one than the gap without."], "caution": "Some of these results are doubtful; see the notes after them.", "values": {"electron_mass_mₑ": 0.96, "electron_masses_by_direction_mₑ": {"along b": 0.68, "at 8° from the normal to the ab plane": 1.0, "at 8° from a": 1.5}, "electron_density_of_states_mass_mₑ": 1.6, "effective_density_of_conduction_states_at_300_K_per_cm3": 4.9e+19, "conduction_bottom_at": "near k = (0, 0.42, 0.5)", "distance_to_the_next_conduction_band_eV": 0.0, "hole_mass_mₑ": 3.0, "hole_masses_by_direction_mₑ": {"along a": 1.9, "along b": 2.3, "normal to the ab plane": 34}, "hole_density_of_states_mass_mₑ": 8.1, "effective_density_of_valence_states_at_300_K_per_cm3": 5.8e+20, "valence_top_at": "zone-boundary point k = (0.5, 0.5, −0.5)", "distance_to_the_next_valence_band_eV": 0.0}, "structure": {"cell": {"a": 6.428, "b": 5.76, "c": 7.152, "beta": 114.15}, "sites": [["Tl", "2e", 0.0812, 0.25, 0.206], ["Lu", "2e", 0.3929, 0.25, 0.8191], ["Be", "2e", 0.7691, 0.25, 0.5366], ["F", "2e", 0.0041, 0.25, 0.7255], ["F", "2e", 0.5809, 0.25, 0.6163], ["F", "4f", 0.2476, 0.5335, 0.5977], ["F", "4f", 0.3227, 0.5015, 0.0256]], "relaxed_in": "r²SCAN", "starting_structure": "a guess, made by putting other elements into another crystal's structure, and relaxing or resizing it with learned potentials"}, "ground_state": {"method": "r²SCAN", "program": "dft", "energy_above_hull_meV_per_atom": 0, "magnetic_order": "none"}, "notes_on_the_results": {"notes": ["Two bands meet at the valence top, to within 5 meV."], "on_the_method": {"known_error": "We have no test on bands as narrow as its holes', whose masses depend strongly on the functional, and whose real carriers often hop as small polarons."}}, "run_times": {"this_property": ["r²SCAN single point with band energies, 5 runs (18 atoms, 36 k-points): from 5 s (bands at 77 k-points) to 17 s (bands at 320 k-points) on 16 vCPUs, summing to 53 s.", "r²SCAN single point with band energies (18 atoms, 36 k-points, bands at 2 k-points): 10 s on 4 vCPUs (Intel Xeon).", "BoltzTraP2, band interpolation and Boltzmann transport (18 atoms, 4 bands, 584 irreducible k-points): 7 s on 4 vCPUs (Intel Xeon).", "Together these used 15 vCPU-minutes."]}}